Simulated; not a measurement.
{"series": "Wet etching by OH⁻, with 3 further water molecules: Si–OSiH₃, with F or OSiH₃ on the centre", "what_changes": "the number of OSiH₃ groups on the centre", "about": "These values are gathered from the members' own records, and the series may have further members that aren't given here. A pair of members is compared in the methods that have both. The methods disagree on it if two put it in opposite orders, each by more than any stated margin, and it's otherwise too close to tell if one is within that margin. Signs are counted likewise. A percentage is null where the mean size is within the margin. Agreement between methods doesn't show that they're right.", "quantities": [{"quantity": "the free-energy barrier at 25 °C, in kJ/mol, as the largest rise from the separate reactants, their complex or an intermediate", "methods_and_checks": ["Each cluster is a free molecule, whose name gives the bond that breaks after a dash, or as atoms 1 and 2 of its SMILES, and one step's rate isn't a film's etch rate. The functionals' values are def2-TZVPD single points by PySCF 2.15.1, in SMD water unless another continuum is named, on B3LYP-D4's structures, which a learned potential proposed, and with B3LYP-D4's vibrations. Any CCSD(T) is Psi4 1.11's DLPNO, with MP2's correction to the basis limit and ωB97M-V's solvation. The separate reactants are the cluster alone, and the etchant with its waters, each at 1 mol/L but for water, which is pure. Every method's barrier is along the path whose top is the lowest found by ωB97M-V, though it may start from a minimum beside that path, and every method's highest free energy is on that same path, which needn't be the lowest by the other methods. These calculations missed their check against measurements. ωB97M-V's barriers are 13 kJ/mol (17%) off on average for molecules in water, and order 49 of 53 clearly different pairs rightly, but its differences are about as far off as the measured ones are large. Against films' etch rates it's 27 kJ/mol (30%) off for Si, Ge and their compounds, and 44 (54%) too low for metals' oxides. It orders only 24 of 35 clear pairs of films rightly, and wrongly makes nitride faster than silica in dilute HF, and Ge slower than Si in H₂O₂.", "Water's own path also runs in such a bath, so a barrier above water's doesn't mean that this etchant slows the step."], "members": [{"member": "SiF₃–OSiH₃", "note": "Associative.", "ωB97M-V": 66.0, "PBE0-D3(BJ)": 64.2, "r²SCAN-D4": 54.9, "LC-ωPBE-D3(BJ)": 62.5, "CCSD(T)": 78.1, "ωB97M-V in C-PCM": 65.8}, {"member": "Si(OSiH₃)F₂–OSiH₃", "note": "Associative.", "ωB97M-V": 65.6, "PBE0-D3(BJ)": 61.7, "r²SCAN-D4": 56.9, "LC-ωPBE-D3(BJ)": 68.1, "CCSD(T)": 66.8, "ωB97M-V in C-PCM": 63.2}, {"member": "Si(OSiH₃)₂F–OSiH₃", "note": "Associative.", "ωB97M-V": 50.3, "PBE0-D3(BJ)": 44.9, "r²SCAN-D4": 43.9, "LC-ωPBE-D3(BJ)": 50.6, "CCSD(T)": 53.1, "ωB97M-V in C-PCM": 46.6}, {"member": "Si(OSiH₃)₃–OSiH₃", "note": "Associative.", "ωB97M-V": 54.2, "PBE0-D3(BJ)": 63.3, "r²SCAN-D4": 52.7, "LC-ωPBE-D3(BJ)": 62.9, "ωB97M-V in C-PCM": 53.9}], "agreement": {"margin": 4.0, "all methods": {"on_each_member's_sign": {"agree": 4, "disagree": 0}, "on_each_pair's_order": {"agree": 2, "disagree": 1, "too_close_to_tell": 3}}, "PBE0-D3(BJ) against ωB97M-V": {"on_each_member's_sign": {"agree": 4, "disagree": 0}, "on_each_pair's_order": {"agree": 2, "disagree": 0, "too_close_to_tell": 4}, "mean_difference": -0.5, "mean_absolute_difference_as_percent_of_the_mean_size": 8.6, "mean_absolute_difference_in_changes_between_members_as_percent_of_their_mean_size": 77.9}, "r²SCAN-D4 against ωB97M-V": {"on_each_member's_sign": {"agree": 4, "disagree": 0}, "on_each_pair's_order": {"agree": 3, "disagree": 0, "too_close_to_tell": 3}, "mean_difference": -6.92, "mean_absolute_difference_as_percent_of_the_mean_size": 11.7, "mean_absolute_difference_in_changes_between_members_as_percent_of_their_mean_size": 53.2}, "LC-ωPBE-D3(BJ) against ωB97M-V": {"on_each_member's_sign": {"agree": 4, "disagree": 0}, "on_each_pair's_order": {"agree": 3, "disagree": 0, "too_close_to_tell": 3}, "mean_difference": 2.0, "mean_absolute_difference_as_percent_of_the_mean_size": 6.4, "mean_absolute_difference_in_changes_between_members_as_percent_of_their_mean_size": 66.3}, "ωB97M-V in C-PCM against ωB97M-V": {"on_each_member's_sign": {"agree": 4, "disagree": 0}, "on_each_pair's_order": {"agree": 4, "disagree": 0, "too_close_to_tell": 2}, "mean_difference": -1.65, "mean_absolute_difference_as_percent_of_the_mean_size": 2.8, "mean_absolute_difference_in_changes_between_members_as_percent_of_their_mean_size": 21.5}, "CCSD(T) against ωB97M-V": {"on_each_member's_sign": {"agree": 3, "disagree": 0}, "on_each_pair's_order": {"agree": 2, "disagree": 0, "too_close_to_tell": 1}, "mean_difference": 5.37, "mean_absolute_difference_as_percent_of_the_mean_size": 8.9, "mean_absolute_difference_in_changes_between_members_as_percent_of_their_mean_size": 69.4}}}, {"quantity": "the path's highest free energy above the separate reactants at 25 °C, in kJ/mol", "methods_and_checks": ["Each cluster is a free molecule, whose name gives the bond that breaks after a dash, or as atoms 1 and 2 of its SMILES, and one step's rate isn't a film's etch rate. The functionals' values are def2-TZVPD single points by PySCF 2.15.1, in SMD water unless another continuum is named, on B3LYP-D4's structures, which a learned potential proposed, and with B3LYP-D4's vibrations. Any CCSD(T) is Psi4 1.11's DLPNO, with MP2's correction to the basis limit and ωB97M-V's solvation. The separate reactants are the cluster alone, and the etchant with its waters, each at 1 mol/L but for water, which is pure. Every method's barrier is along the path whose top is the lowest found by ωB97M-V, though it may start from a minimum beside that path, and every method's highest free energy is on that same path, which needn't be the lowest by the other methods. These calculations missed their check against measurements. ωB97M-V's barriers are 13 kJ/mol (17%) off on average for molecules in water, and order 49 of 53 clearly different pairs rightly, but its differences are about as far off as the measured ones are large. Against films' etch rates it's 27 kJ/mol (30%) off for Si, Ge and their compounds, and 44 (54%) too low for metals' oxides. It orders only 24 of 35 clear pairs of films rightly, and wrongly makes nitride faster than silica in dilute HF, and Ge slower than Si in H₂O₂.", "Water's own path also runs in such a bath, so a barrier above water's doesn't mean that this etchant slows the step."], "members": [{"member": "SiF₃–OSiH₃", "ωB97M-V": 32.9, "PBE0-D3(BJ)": 36.5, "r²SCAN-D4": 30.0, "LC-ωPBE-D3(BJ)": 36.6, "CCSD(T)": 36.2, "ωB97M-V in C-PCM": 40.0}, {"member": "Si(OSiH₃)F₂–OSiH₃", "ωB97M-V": 35.4, "PBE0-D3(BJ)": 41.4, "r²SCAN-D4": 30.0, "LC-ωPBE-D3(BJ)": 43.3, "CCSD(T)": 44.2, "ωB97M-V in C-PCM": 35.4}, {"member": "Si(OSiH₃)₂F–OSiH₃", "ωB97M-V": 36.8, "PBE0-D3(BJ)": 44.5, "r²SCAN-D4": 35.1, "LC-ωPBE-D3(BJ)": 44.7, "CCSD(T)": 47.1, "ωB97M-V in C-PCM": 36.8}, {"member": "Si(OSiH₃)₃–OSiH₃", "ωB97M-V": 54.2, "PBE0-D3(BJ)": 63.3, "r²SCAN-D4": 52.7, "LC-ωPBE-D3(BJ)": 62.9, "ωB97M-V in C-PCM": 53.9}], "agreement": {"margin": 4.0, "all methods": {"on_each_member's_sign": {"agree": 4, "disagree": 0}, "on_each_pair's_order": {"agree": 3, "disagree": 1, "too_close_to_tell": 2}}, "PBE0-D3(BJ) against ωB97M-V": {"on_each_member's_sign": {"agree": 4, "disagree": 0}, "on_each_pair's_order": {"agree": 3, "disagree": 0, "too_close_to_tell": 3}, "mean_difference": 6.6, "mean_absolute_difference_as_percent_of_the_mean_size": 16.6, "mean_absolute_difference_in_changes_between_members_as_percent_of_their_mean_size": 27.9}, "r²SCAN-D4 against ωB97M-V": {"on_each_member's_sign": {"agree": 4, "disagree": 0}, "on_each_pair's_order": {"agree": 3, "disagree": 0, "too_close_to_tell": 3}, "mean_difference": -2.87, "mean_absolute_difference_as_percent_of_the_mean_size": 7.2, "mean_absolute_difference_in_changes_between_members_as_percent_of_their_mean_size": 19.8}, "LC-ωPBE-D3(BJ) against ωB97M-V": {"on_each_member's_sign": {"agree": 4, "disagree": 0}, "on_each_pair's_order": {"agree": 3, "disagree": 0, "too_close_to_tell": 3}, "mean_difference": 7.05, "mean_absolute_difference_as_percent_of_the_mean_size": 17.7, "mean_absolute_difference_in_changes_between_members_as_percent_of_their_mean_size": 23.0}, "ωB97M-V in C-PCM against ωB97M-V": {"on_each_member's_sign": {"agree": 4, "disagree": 0}, "on_each_pair's_order": {"agree": 3, "disagree": 0, "too_close_to_tell": 3}, "mean_difference": 1.7, "mean_absolute_difference_as_percent_of_the_mean_size": 4.6, "mean_absolute_difference_in_changes_between_members_as_percent_of_their_mean_size": 34.0}, "CCSD(T) against ωB97M-V": {"on_each_member's_sign": {"agree": 3, "disagree": 0}, "on_each_pair's_order": {"agree": 0, "disagree": 0, "too_close_to_tell": 3}, "mean_difference": 7.47, "mean_absolute_difference_as_percent_of_the_mean_size": 21.3, "mean_absolute_difference_in_changes_between_members_as_percent_of_their_mean_size": null}}}]}